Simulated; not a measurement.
{"material": "R-3m SrCN₂(01-12) on R-3m Ba₃P₂O₈(0001)", "family": "junctions of semiconductors and insulators", "design": {"substrate": "Ba3P2O8", "film": "SrCN2", "fit": 1}, "method": "One abrupt interface between two stoichiometric slabs in vacuum, at 0 K, with the film strained to the substrate. Indices are on the axes of each space group's standard setting. Each crystal was relaxed beforehand in r²SCAN+rVV10 in VASP. The learned potential PET-MAD ranked its faces and endings, and with D3 chose the arrangement, and but for magnetic metals and some other magnets set the film's thinning and inner displacements and each slab's far face, which DFT holds as they are. r²SCAN+rVV10 in our DFT code (PAW, 480 eV, dipole correction) relaxed up to 6 Å on each side of the interface, and the same atoms of each slab alone, for up to three pairs of endings. The values are those of the pair with the highest work of separation less the cost of its two cuts, which is the potential's less what the bare slabs gain in DFT. Band edges are those of the unstrained bulk crystals in HSE06, plus any spin–orbit shift from r²SCAN in VASP, lined up by the atoms' potentials in each slab's middle, and followed to the interface along any field there.", "check_against_measurements": {"summary": "The valence offsets were compared with published measurements on 103 pairs, whatever face was measured, and the conduction offsets on 40, many of them derived from measured gaps. They were 0.91 and 0.93 eV off (root mean square). Half of the valence offsets were within 0.38 eV, but 19 missed by over 1 eV, and the worst by 3.9 eV. Sorted afterwards, those with a face that is said to be made neutral by a partly filled plane, or with a warning of a field, did no better than predicting no change, and those with a gap of over 6 eV were about 1.2 eV off. The work and the dipole are unchecked. About a fifth of the library was added after this comparison: most of its magnets, ordered alloys and semimetals, every crystal of over 24 atoms, and those with Pr, Nd or a noble gas.", "properties": {"valence offset": {"bar": "missed, with a mean error in a change of 0.92 eV, against a bar of 0.35 and 1.76 for predicting no change", "least_change_taken_as_resolved": "0.95 eV"}, "conduction offset": {"bar": "missed, with a mean error in a change of 0.70 eV, against a bar of 0.35 and 1.42 for predicting no change", "least_change_taken_as_resolved": "0.95 eV"}}}, "known_limit": "Our DFT code often warns that a k-mesh, which is shifted off Γ, lacks the crystal's symmetry. For 107 bulk crystals with that warning, the HSE06 gaps were within 0.1 eV of VASP's. Its effect on the slabs is untested.", "warnings": ["Nothing tests how far the two crystals would react in time, or whether this interface could be grown. Other faces, endings or oxygen contents can give very different values."], "substrate": {"formula": "Ba3P2O8", "space_group": "R-3m", "lattice_lengths_A": [5.575, 5.575, 20.902], "face": "(0001)", "cells_in_the_ending": 1, "outer_planes_before_relaxing": "Ba, O₃ at 0.5 Å, P at 1.1 Å, BaO₂ at 2.6 Å", "on_the_relaxed_bare_face": "each element's outermost atom lies at a depth of 0.0 Å for Ba, 0.4 Å for O and 0.9 Å for P", "hse06_gap_eV": 7.06, "r2scan_rvv10_gap_without_spin_orbit_coupling_eV": 5.98, "spin_orbit_coupling_included": true, "bare_ionisation_energy_eV": 5.31, "bare_electron_affinity_eV": -1.75}, "film": {"formula": "SrCN2", "space_group": "R-3m", "lattice_lengths_A": [3.952, 3.952, 15.122], "face": "(01-12)", "cells_in_the_ending": 1, "outer_planes_before_relaxing": "N, SrC at 0.5 Å, N at 1.0 Å", "on_the_relaxed_bare_face": "each element's outermost atom lies at a depth of 0.0 Å for N, 0.4 Å for C and 0.4 Å for Sr", "note": "The lattice lengths are the unstrained crystal's, and the bare levels the strained film's.", "hse06_gap_eV": 4.41, "r2scan_rvv10_gap_without_spin_orbit_coupling_eV": 3.46, "spin_orbit_coupling_included": true, "bare_ionisation_energy_eV": 5.15, "bare_electron_affinity_eV": 0.74}, "fit": "5 cells of SrCN₂(01-12) on 4 of Ba₃P₂O₈(0001), with [01-1-1] along [1-210], in 107.7 Å² and 276 atoms; the film is strained by +0.8% and −2.3% in the plane and +1.5% along its normal", "values": {"valence_offset_eV": 1.47, "conduction_offset_eV": -1.18, "work_of_separation_J_per_m2": 0.47, "shortest_distance_across_A": 2.72, "interface_dipole_eV": 1.31, "alignment": "straddling (type I), with the lower conduction edge in SrCN₂ and the higher valence edge in SrCN₂"}, "standard_errors": {}, "definitions": {"valence_offset_eV": "The film's valence edge less the substrate's.", "conduction_offset_eV": "The film's conduction edge less the substrate's.", "work_of_separation_J_per_m2": "The energy to part the interface into two relaxed slabs, with the film still strained.", "shortest_distance_across_A": "The shortest distance between an atom of the substrate and one of the film.", "interface_dipole_eV": "How far joining raises the film's levels against the substrate's, from where a common vacuum level puts them."}, "search": ["the learned potential PET-MAD, with D3's dispersion, relaxed 32 placings, and has a work of separation of 0.50 J/m² for this one", "Ba₃P₂O₈ ends, before relaxing and in one cell of its face, in Ba, O₃ at 0.5 Å, P at 1.1 Å, BaO₂ at 2.6 Å", "SrCN₂ ends, before relaxing and in one cell of its face, in N, SrC at 0.5 Å, N at 1.0 Å"], "other_endings": [], "bonding": "shortest distance across 2.72 Å (N–Ba, the film's atom first); contacts within 1.17 times their covalent radii and 0.7 Å of both atoms' shortest: N–Ba 4.6 per nm² at 2.72–2.93 Å, Sr–O 3.7 per nm² at 2.82–2.94 Å, C–Ba 2.8 per nm² at 3.01–3.29 Å, Sr–Ba 2.8 per nm² at 3.31–3.58 Å", "structure": {"cell_A": [[5.575, 0.0, 0.0], [0.0, 19.312, 0.0], [0.0, 0.0, 51.2]], "symbols": "Ba O O O P O Ba O P O O O Ba Ba O O O P O Ba O P O O O Ba Ba O O O P O Ba O P O O O Ba Ba O O O P O Ba O P O O O Ba Ba O O O P O Ba O P O O O Ba Ba O O O P O Ba O P O O O Ba Ba O O O P O Ba O P O O O Ba Ba O O O P O Ba O P O O O Ba Ba O O O P O Ba O P O O O Ba Ba O O O P O Ba O P O O O Ba Ba O O O P O Ba O P O O O Ba Ba O O O P O Ba O P O O O Ba N Sr C N N Sr C N N Sr C N N Sr C N N Sr C N N Sr C N N Sr C N N Sr C N N Sr C N N Sr C N N Sr C N N Sr C N N Sr C N N Sr C N N Sr C N N Sr C N N Sr C N N Sr C N N Sr C N N Sr C N N Sr C N N Sr C N N Sr C N N Sr C N N Sr C N N Sr C N N Sr C N N Sr C N N Sr C N N Sr C N", "substrate_atoms": 156, "positions_from_the_learned_potential_A": [[2.79, 4.83, 6.81], [4.04, 2.33, 7.25], [1.53, 2.34, 7.24], [2.78, 0.16, 7.24], [2.79, 1.61, 7.78], [2.78, 1.6, 9.32], [0.0, 3.22, 9.28], [2.79, 4.83, 9.34], [2.79, 4.83, 10.88], [1.53, 4.1, 11.4], [4.05, 4.1, 11.4], [0.0, 1.45, 11.4], [2.79, 1.61, 11.94], [5.58, 3.22, 13.66], [1.26, 0.73, 14.2], [4.32, 0.73, 14.2], [2.79, 3.37, 14.2], [2.79, 4.83, 14.73], [0.0, 0.0, 16.27], [2.79, 1.61, 16.28], [5.58, 3.22, 16.3], [-0.0, 3.22, 17.84], [4.32, 2.49, 18.37], [1.26, 2.49, 18.37], [0.0, 4.67, 18.37], [0.0, 0.0, 18.91], [2.79, 1.61, 20.63], [1.33, 3.94, 21.08], [4.37, 3.94, 21.18], [0.04, 1.76, 21.18], [0.08, 3.23, 21.66], [0.18, 3.28, 23.19], [5.47, 0.03, 23.34], [3.19, 1.74, 23.5], [2.94, 1.58, 25.02], [1.56, 0.92, 25.26], [4.03, 0.69, 25.66], [2.98, 2.98, 25.7], [0.25, 3.28, 25.76], [0.0, 9.65, 6.81], [1.26, 7.16, 7.25], [4.32, 7.17, 7.24], [5.57, 4.99, 7.24], [5.57, 6.44, 7.78], [5.57, 6.43, 9.32], [2.79, 8.05, 9.28], [0.0, 9.65, 9.34], [0.0, 9.66, 10.88], [4.32, 8.93, 11.4], [1.26, 8.93, 11.4], [2.79, 6.28, 11.4], [0.0, 6.44, 11.94], [2.79, 8.05, 13.66], [4.05, 5.56, 14.2], [1.53, 5.56, 14.2], [5.58, 8.2, 14.2], [-0.0, 9.66, 14.73], [2.79, 4.83, 16.27], [5.58, 6.44, 16.28], [2.79, 8.05, 16.3], [2.79, 8.05, 17.84], [1.53, 7.32, 18.37], [4.05, 7.32, 18.37], [2.79, 9.5, 18.37], [2.79, 4.83, 18.91], [5.58, 6.44, 20.63], [4.01, 8.76, 21.17], [1.48, 8.77, 21.15], [2.74, 6.57, 21.21], [2.74, 8.05, 21.7], [2.69, 8.09, 23.24], [2.88, 4.76, 23.32], [5.33, 6.58, 23.29], [5.46, 6.45, 24.82], [4.29, 5.65, 25.41], [1.23, 5.76, 25.15], [5.45, 7.85, 25.5], [2.6, 8.04, 25.8], [2.79, 14.48, 6.81], [4.04, 11.99, 7.25], [1.53, 12.0, 7.24], [2.78, 9.82, 7.24], [2.79, 11.27, 7.78], [2.78, 11.26, 9.32], [0.0, 12.88, 9.28], [2.79, 14.48, 9.34], [2.79, 14.48, 10.88], [1.53, 13.76, 11.4], [4.05, 13.76, 11.4], [0.0, 11.11, 11.4], [2.79, 11.27, 11.94], [5.58, 12.88, 13.66], [1.26, 10.38, 14.2], [4.32, 10.38, 14.2], [2.79, 13.03, 14.2], [2.79, 14.48, 14.73], [0.0, 9.66, 16.27], [2.79, 11.27, 16.28], [5.58, 12.88, 16.3], [-0.0, 12.88, 17.84], [4.32, 12.15, 18.37], [1.26, 12.15, 18.37], [0.0, 14.33, 18.37], [0.0, 9.66, 18.91], [2.79, 11.27, 20.63], [1.3, 13.61, 21.06], [4.34, 13.6, 21.13], [0.03, 11.41, 21.12], [0.05, 12.88, 21.6], [0.13, 12.9, 23.13], [5.48, 9.59, 23.31], [3.12, 11.18, 23.31], [2.89, 11.25, 24.83], [1.57, 10.54, 25.22], [4.06, 10.57, 25.6], [2.84, 12.73, 25.28], [0.14, 12.86, 25.6], [0.0, 19.31, 6.81], [1.26, 16.82, 7.25], [4.32, 16.83, 7.24], [5.57, 14.65, 7.24], [5.57, 16.09, 7.78], [5.57, 16.09, 9.32], [2.79, 17.71, 9.28], [0.0, 19.31, 9.34], [0.0, 0.0, 10.88], [4.32, 18.59, 11.4], [1.26, 18.59, 11.4], [2.79, 15.94, 11.4], [0.0, 16.09, 11.94], [2.79, 17.7, 13.66], [4.05, 15.21, 14.2], [1.53, 15.21, 14.2], [5.58, 17.86, 14.2], [-0.0, 19.31, 14.73], [2.79, 14.48, 16.27], [5.58, 16.09, 16.28], [2.79, 17.7, 16.3], [2.79, 17.7, 17.84], [1.53, 16.98, 18.37], [4.05, 16.98, 18.37], [2.79, 19.16, 18.37], [2.79, 14.48, 18.91], [5.58, 16.09, 20.63], [4.0, 18.45, 21.2], [1.47, 18.46, 21.14], [2.73, 16.27, 21.17], [2.72, 17.72, 21.69], [2.64, 17.74, 23.22], [2.83, 14.48, 23.27], [5.2, 16.02, 23.32], [5.41, 16.08, 24.85], [4.27, 15.33, 25.59], [1.17, 15.4, 25.21], [5.41, 17.54, 25.33], [2.51, 17.66, 25.78], [0.8, 7.18, 44.39], [2.37, 9.11, 43.97], [5.22, 11.04, 44.02], [4.04, 11.04, 43.61], [2.25, 9.11, 41.41], [3.93, 11.04, 40.96], [1.14, 9.11, 40.9], [0.02, 9.11, 40.39], [3.66, 7.13, 38.35], [5.36, 9.16, 37.77], [2.57, 11.09, 37.77], [1.49, 11.19, 37.2], [5.08, 9.06, 35.18], [1.21, 11.09, 34.61], [4.0, 9.16, 34.61], [2.92, 9.26, 34.03], [0.98, 7.3, 32.04], [2.63, 9.2, 31.42], [5.45, 11.11, 31.49], [4.32, 11.08, 31.0], [2.99, 8.97, 28.52], [4.42, 11.02, 28.38], [1.76, 9.09, 28.62], [0.56, 9.19, 28.76], [0.8, 3.32, 44.39], [2.37, 5.25, 43.97], [5.22, 7.18, 44.02], [4.04, 7.18, 43.61], [2.25, 5.25, 41.41], [3.93, 7.18, 40.96], [1.14, 5.24, 40.9], [0.02, 5.25, 40.39], [3.66, 3.26, 38.35], [5.36, 5.29, 37.77], [2.57, 7.23, 37.77], [1.49, 7.33, 37.2], [5.08, 5.19, 35.18], [1.21, 7.23, 34.61], [4.0, 5.29, 34.61], [2.92, 5.4, 34.03], [0.88, 3.4, 31.96], [2.58, 5.35, 31.46], [5.42, 7.27, 31.57], [4.29, 7.22, 31.09], [2.58, 5.63, 28.77], [4.7, 7.12, 28.55], [1.45, 5.27, 28.45], [0.32, 4.91, 28.16], [0.8, 18.77, 44.39], [2.37, 1.39, 43.97], [5.22, 3.32, 44.02], [4.04, 3.32, 43.61], [2.25, 1.38, 41.41], [3.93, 3.31, 40.96], [1.14, 1.38, 40.9], [0.02, 1.38, 40.39], [3.66, 18.71, 38.35], [5.36, 1.43, 37.77], [2.57, 3.36, 37.77], [1.49, 3.47, 37.2], [5.08, 1.33, 35.18], [1.21, 3.36, 34.61], [4.0, 1.43, 34.61], [2.92, 1.54, 34.03], [1.0, 18.82, 32.01], [2.61, 1.45, 31.47], [5.33, 3.42, 31.45], [4.21, 3.44, 30.95], [2.52, 1.29, 28.87], [3.84, 3.42, 28.39], [1.37, 1.56, 28.51], [0.23, 1.84, 28.18], [0.8, 14.91, 44.39], [2.37, 16.84, 43.97], [5.22, 18.77, 44.02], [4.04, 18.77, 43.61], [2.25, 16.83, 41.41], [3.93, 18.76, 40.96], [1.14, 16.83, 40.9], [0.02, 16.83, 40.39], [3.66, 14.85, 38.35], [5.36, 16.88, 37.77], [2.57, 18.81, 37.77], [1.49, 18.92, 37.2], [5.08, 16.78, 35.18], [1.21, 18.81, 34.61], [4.0, 16.88, 34.61], [2.92, 16.99, 34.03], [1.04, 15.01, 31.96], [2.7, 16.95, 31.41], [5.46, 18.88, 31.5], [4.35, 18.94, 30.98], [2.91, 17.04, 28.59], [4.51, 19.04, 28.35], [1.67, 17.02, 28.58], [0.46, 17.03, 28.55], [0.8, 11.04, 44.39], [2.37, 12.97, 43.97], [5.22, 14.9, 44.02], [4.04, 14.9, 43.61], [2.25, 12.97, 41.41], [3.93, 14.9, 40.96], [1.14, 12.97, 40.9], [0.02, 12.97, 40.39], [3.66, 10.99, 38.35], [5.36, 13.02, 37.77], [2.57, 14.95, 37.77], [1.49, 15.05, 37.2], [5.08, 12.92, 35.18], [1.21, 14.95, 34.61], [4.0, 13.02, 34.61], [2.92, 13.12, 34.03], [1.0, 11.15, 31.98], [2.72, 13.07, 31.44], [5.49, 15.02, 31.48], [4.36, 15.03, 30.99], [2.85, 13.04, 28.79], [4.45, 15.04, 28.36], [1.65, 13.03, 28.52], [0.45, 13.02, 28.27]], "relaxed_positions_A": [[2.79, 4.83, 6.81], [4.04, 2.33, 7.25], [1.53, 2.34, 7.24], [2.78, 0.16, 7.24], [2.79, 1.61, 7.78], [2.78, 1.6, 9.32], [0.0, 3.22, 9.28], [2.79, 4.83, 9.34], [2.79, 4.83, 10.88], [1.53, 4.1, 11.4], [4.05, 4.1, 11.4], [0.0, 1.45, 11.4], [2.79, 1.61, 11.94], [5.58, 3.22, 13.66], [1.26, 0.73, 14.2], [4.32, 0.73, 14.2], [2.79, 3.37, 14.2], [2.79, 4.83, 14.73], [0.0, 0.0, 16.27], [2.79, 1.61, 16.28], [5.58, 3.22, 16.3], [0.0, 3.22, 17.84], [4.32, 2.49, 18.37], [1.26, 2.49, 18.37], [0.0, 4.67, 18.37], [0.0, 0.0, 18.91], [2.79, 1.61, 20.63], [1.33, 3.94, 21.1], [4.37, 3.94, 21.17], [0.05, 1.76, 21.19], [0.07, 3.23, 21.67], [0.17, 3.28, 23.2], [5.47, 0.02, 23.34], [3.17, 1.74, 23.48], [2.95, 1.57, 25.0], [1.58, 0.92, 25.26], [4.05, 0.7, 25.63], [2.99, 2.98, 25.69], [0.28, 3.27, 25.77], [0.0, 9.65, 6.81], [1.26, 7.16, 7.25], [4.32, 7.17, 7.24], [5.57, 4.99, 7.24], [5.57, 6.44, 7.78], [5.57, 6.43, 9.32], [2.79, 8.05, 9.28], [0.0, 9.65, 9.34], [0.0, 9.66, 10.88], [4.32, 8.93, 11.4], [1.26, 8.93, 11.4], [2.79, 6.28, 11.4], [0.0, 6.44, 11.94], [2.79, 8.05, 13.66], [4.05, 5.56, 14.2], [1.53, 5.56, 14.2], [5.58, 8.2, 14.2], [0.0, 9.66, 14.73], [2.79, 4.83, 16.27], [5.58, 6.44, 16.28], [2.79, 8.05, 16.3], [2.79, 8.05, 17.84], [1.53, 7.32, 18.37], [4.05, 7.32, 18.37], [2.79, 9.5, 18.37], [2.79, 4.83, 18.91], [5.58, 6.44, 20.63], [4.01, 8.76, 21.17], [1.48, 8.77, 21.16], [2.74, 6.57, 21.22], [2.74, 8.05, 21.71], [2.7, 8.1, 23.24], [2.89, 4.76, 23.31], [5.32, 6.58, 23.29], [5.47, 6.45, 24.82], [4.29, 5.64, 25.41], [1.23, 5.76, 25.16], [5.45, 7.85, 25.49], [2.59, 8.04, 25.81], [2.79, 14.48, 6.81], [4.04, 11.99, 7.25], [1.53, 12.0, 7.24], [2.78, 9.82, 7.24], [2.79, 11.27, 7.78], [2.78, 11.26, 9.32], [0.0, 12.88, 9.28], [2.79, 14.48, 9.34], [2.79, 14.48, 10.88], [1.53, 13.76, 11.4], [4.05, 13.76, 11.4], [0.0, 11.11, 11.4], [2.79, 11.27, 11.94], [5.58, 12.88, 13.66], [1.26, 10.38, 14.2], [4.32, 10.38, 14.2], [2.79, 13.03, 14.2], [2.79, 14.48, 14.73], [0.0, 9.66, 16.27], [2.79, 11.27, 16.28], [5.58, 12.88, 16.3], [0.0, 12.88, 17.84], [4.32, 12.15, 18.37], [1.26, 12.15, 18.37], [0.0, 14.33, 18.37], [0.0, 9.66, 18.91], [2.79, 11.27, 20.63], [1.3, 13.61, 21.07], [4.34, 13.6, 21.13], [0.03, 11.41, 21.12], [0.04, 12.87, 21.61], [0.12, 12.9, 23.14], [5.48, 9.58, 23.31], [3.1, 11.19, 23.3], [2.89, 11.25, 24.82], [1.58, 10.55, 25.22], [4.07, 10.56, 25.57], [2.85, 12.72, 25.28], [0.15, 12.87, 25.62], [0.0, 19.31, 6.81], [1.26, 16.82, 7.25], [4.32, 16.83, 7.24], [5.57, 14.65, 7.24], [5.57, 16.09, 7.78], [5.57, 16.09, 9.32], [2.79, 17.71, 9.28], [0.0, 19.31, 9.34], [0.0, 0.0, 10.88], [4.32, 18.59, 11.4], [1.26, 18.59, 11.4], [2.79, 15.94, 11.4], [0.0, 16.09, 11.94], [2.79, 17.7, 13.66], [4.05, 15.21, 14.2], [1.53, 15.21, 14.2], [5.58, 17.86, 14.2], [0.0, 19.31, 14.73], [2.79, 14.48, 16.27], [5.58, 16.09, 16.28], [2.79, 17.7, 16.3], [2.79, 17.7, 17.84], [1.53, 16.98, 18.37], [4.05, 16.98, 18.37], [2.79, 19.16, 18.37], [2.79, 14.48, 18.91], [5.58, 16.09, 20.63], [4.0, 18.45, 21.2], [1.47, 18.46, 21.15], [2.73, 16.26, 21.17], [2.72, 17.72, 21.69], [2.66, 17.74, 23.23], [2.84, 14.48, 23.27], [5.22, 16.03, 23.31], [5.42, 16.08, 24.84], [4.27, 15.33, 25.57], [1.18, 15.4, 25.22], [5.42, 17.54, 25.33], [2.52, 17.66, 25.78], [0.82, 7.18, 44.36], [2.39, 9.11, 43.95], [5.24, 11.04, 43.99], [4.06, 11.04, 43.59], [2.27, 9.11, 41.39], [3.95, 11.04, 40.93], [1.16, 9.1, 40.88], [0.04, 9.11, 40.37], [3.68, 7.12, 38.32], [5.38, 9.15, 37.75], [2.59, 11.09, 37.75], [1.51, 11.19, 37.17], [5.1, 9.05, 35.16], [1.23, 11.09, 34.58], [4.02, 9.15, 34.58], [2.94, 9.26, 34.01], [0.99, 7.29, 32.02], [2.64, 9.19, 31.41], [5.45, 11.11, 31.48], [4.32, 11.08, 31.0], [2.97, 8.97, 28.55], [4.4, 11.02, 28.39], [1.74, 9.09, 28.63], [0.54, 9.19, 28.75], [0.82, 3.32, 44.36], [2.39, 5.25, 43.95], [5.24, 7.18, 43.99], [4.06, 7.18, 43.59], [2.27, 5.24, 41.39], [3.95, 7.17, 40.93], [1.16, 5.24, 40.88], [0.04, 5.24, 40.37], [3.68, 3.26, 38.32], [5.38, 5.29, 37.75], [2.59, 7.22, 37.75], [1.51, 7.33, 37.17], [5.1, 5.19, 35.16], [1.23, 7.22, 34.58], [4.02, 5.29, 34.58], [2.94, 5.4, 34.01], [0.88, 3.4, 31.94], [2.58, 5.35, 31.46], [5.42, 7.26, 31.57], [4.29, 7.22, 31.1], [2.57, 5.65, 28.77], [4.68, 7.12, 28.57], [1.43, 5.28, 28.47], [0.3, 4.92, 28.18], [0.82, 18.77, 44.36], [2.39, 1.38, 43.95], [5.24, 3.31, 43.99], [4.06, 3.31, 43.59], [2.27, 1.38, 41.39], [3.95, 3.31, 40.93], [1.16, 1.38, 40.88], [0.04, 1.38, 40.37], [3.68, 18.71, 38.32], [5.38, 1.43, 37.75], [2.59, 3.36, 37.75], [1.51, 3.46, 37.17], [5.1, 1.33, 35.16], [1.23, 3.36, 34.58], [4.02, 1.43, 34.58], [2.94, 1.53, 34.01], [1.01, 18.82, 32.0], [2.62, 1.46, 31.46], [5.33, 3.42, 31.43], [4.21, 3.44, 30.93], [2.51, 1.28, 28.85], [3.81, 3.43, 28.37], [1.35, 1.57, 28.53], [0.21, 1.86, 28.21], [0.82, 14.9, 44.36], [2.39, 16.83, 43.95], [5.24, 18.76, 43.99], [4.06, 18.76, 43.59], [2.27, 16.83, 41.39], [3.95, 18.76, 40.93], [1.16, 16.83, 40.88], [0.04, 16.83, 40.37], [3.68, 14.85, 38.32], [5.38, 16.88, 37.75], [2.59, 18.81, 37.75], [1.51, 18.91, 37.17], [5.1, 16.78, 35.16], [1.23, 18.81, 34.58], [4.02, 16.88, 34.58], [2.94, 16.98, 34.01], [1.05, 15.01, 31.94], [2.72, 16.96, 31.4], [5.47, 18.88, 31.49], [4.35, 18.95, 30.98], [2.9, 17.04, 28.62], [4.52, 19.03, 28.36], [1.66, 17.02, 28.59], [0.45, 17.01, 28.54], [0.82, 11.04, 44.36], [2.39, 12.97, 43.95], [5.24, 14.9, 43.99], [4.06, 14.9, 43.59], [2.27, 12.97, 41.39], [3.95, 14.9, 40.93], [1.16, 12.97, 40.88], [0.04, 12.97, 40.37], [3.68, 10.99, 38.32], [5.38, 13.02, 37.75], [2.59, 14.95, 37.75], [1.51, 15.05, 37.17], [5.1, 12.92, 35.16], [1.23, 14.95, 34.58], [4.02, 13.02, 34.58], [2.94, 13.12, 34.01], [1.01, 11.15, 31.96], [2.72, 13.07, 31.44], [5.49, 15.02, 31.47], [4.36, 15.02, 30.99], [2.84, 13.04, 28.79], [4.43, 15.04, 28.37], [1.64, 13.04, 28.54], [0.43, 13.03, 28.31]], "largest_force_eV_per_A": 0.036}, "run_times": ["structure search with the learned potential PET-MAD and D3 (276 atoms): 1,115 s on 16 vCPUs (AMD EPYC).", "r²SCAN+rVV10 potentials and edges of a bulk crystal in our DFT code, 2 runs (4 to 13 atoms): 5 to 8 s each on 16 vCPUs (AMD EPYC).", "HSE06 band edges of a bulk crystal in our DFT code, 2 runs (4 to 13 atoms): 6 to 21 s each on 16 vCPUs (AMD EPYC, Intel Xeon).", "r²SCAN+rVV10 relaxation of a slab in our DFT code, 3 runs (120 to 276 atoms): 209 to 916 s each on 16 vCPUs (Intel Xeon).", "r²SCAN+rVV10 single point of a slab in our DFT code, 3 runs (120 to 276 atoms): 73 to 566 s each on 16 vCPUs (AMD EPYC, Intel Xeon)."]}